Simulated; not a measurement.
{"series": "The Σ17 (410)[001] symmetric tilt boundary in diamond crystals", "what_changes": "the crystal", "about": "These values are gathered from the members' own records, and the series may have further members that aren't given here. A pair of members is compared in the methods that have both. The methods disagree on it if two put it in opposite orders, each by more than any stated margin, and it's otherwise too close to tell if one is within that margin. Signs are counted likewise. A percentage is null where the mean size is within the margin. Agreement between methods doesn't show that they're right.", "quantities": [{"quantity": "the boundary's energy, in J/m²", "methods_and_checks": ["DFT at 0 K in the DFT code, on the lowest form that a search with potentials found, but for any that was set aside. r²SCAN relaxed it, and HSE06 and PBEsol are single points, scaled to their own bulk volumes. The parted faces keep the boundary's repeat, with no larger reconstruction, and may keep part of the boundary. A larger repeat or a further search may find a weaker cut. Our energies of semiconductors' boundaries have no lab check, as we found no usable measurement in Si or Ge."], "members": [{"member": "C", "r²SCAN": 4.069, "HSE06": 4.163, "PBEsol": 3.896}, {"member": "Ge", "r²SCAN": 0.572, "HSE06": 0.554, "PBEsol": 0.483}, {"member": "Si", "r²SCAN": 0.677, "HSE06": 0.665, "PBEsol": 0.564}], "agreement": {"margin": 0.02, "all methods": {"on_each_member's_sign": {"agree": 3, "disagree": 0}, "on_each_pair's_order": {"agree": 3, "disagree": 0}}, "HSE06 against r²SCAN": {"on_each_member's_sign": {"agree": 3, "disagree": 0}, "on_each_pair's_order": {"agree": 3, "disagree": 0}, "mean_difference": 0.0213, "mean_absolute_difference_as_percent_of_the_mean_size": 2.3, "mean_absolute_difference_in_changes_between_members_as_percent_of_their_mean_size": 3.2}, "PBEsol against r²SCAN": {"on_each_member's_sign": {"agree": 3, "disagree": 0}, "on_each_pair's_order": {"agree": 3, "disagree": 0}, "mean_difference": -0.125, "mean_absolute_difference_as_percent_of_the_mean_size": 7.1, "mean_absolute_difference_in_changes_between_members_as_percent_of_their_mean_size": 2.4}}}, {"quantity": "the work of separation, in J/m²", "methods_and_checks": ["DFT at 0 K in the DFT code, on the lowest form that a search with potentials found, but for any that was set aside. r²SCAN relaxed it, and HSE06 and PBEsol are single points, scaled to their own bulk volumes. The parted faces keep the boundary's repeat, with no larger reconstruction, and may keep part of the boundary. A larger repeat or a further search may find a weaker cut. Our energies of semiconductors' boundaries have no lab check, as we found no usable measurement in Si or Ge."], "members": [{"member": "C", "r²SCAN": 7.34, "HSE06": 7.62, "PBEsol": 7.36}, {"member": "Ge", "r²SCAN": 1.73, "HSE06": 1.64, "PBEsol": 1.6}, {"member": "Si", "r²SCAN": 2.43, "HSE06": 2.43, "PBEsol": 2.29}], "agreement": {"margin": 0.04, "all methods": {"on_each_member's_sign": {"agree": 3, "disagree": 0}, "on_each_pair's_order": {"agree": 3, "disagree": 0}}, "HSE06 against r²SCAN": {"on_each_member's_sign": {"agree": 3, "disagree": 0}, "on_each_pair's_order": {"agree": 3, "disagree": 0}, "mean_difference": 0.0633, "mean_absolute_difference_as_percent_of_the_mean_size": 3.2, "mean_absolute_difference_in_changes_between_members_as_percent_of_their_mean_size": 6.6}, "PBEsol against r²SCAN": {"on_each_member's_sign": {"agree": 3, "disagree": 0}, "on_each_pair's_order": {"agree": 3, "disagree": 0}, "mean_difference": -0.0833, "mean_absolute_difference_as_percent_of_the_mean_size": 2.5, "mean_absolute_difference_in_changes_between_members_as_percent_of_their_mean_size": 2.9}}}, {"quantity": "the excess volume, in Å³/Å²", "methods_and_checks": ["DFT at 0 K in the DFT code, on the lowest form that a search with potentials found, but for any that was set aside. r²SCAN relaxed it, and HSE06 and PBEsol are single points, scaled to their own bulk volumes. The parted faces keep the boundary's repeat, with no larger reconstruction, and may keep part of the boundary. A larger repeat or a further search may find a weaker cut. Our energies of semiconductors' boundaries have no lab check, as we found no usable measurement in Si or Ge."], "members": [{"member": "C", "r²SCAN": 0.18}, {"member": "Ge", "r²SCAN": 0.13}, {"member": "Si", "r²SCAN": 0.08}]}]}